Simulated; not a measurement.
{"title": "A radical breaks one of a surface atom's bonds (the etchant: I; the surface: Ge(110), with one H on each top Ge atom; the site: 1; the bond: to *GeH (a chain bond); the atom's end groups: I; the atom's bonds to the solid: 3; the atom that the radical attacks: the reacting one)", "sort": "a radical breaks one of a surface atom's bonds", "series": [{"series": "A radical breaks one of a surface atom's bonds (the etchant: I; the surface: Ge(110), with one H on each top Ge atom; the site: 1; the atom's end groups: I; the atom's bonds to the solid: 3; the atom that the radical attacks: the reacting one; the kind of bond: one to the solid)", "what_changes": "the bond", "here": "to *GeH (a chain bond)"}, {"series": "A radical breaks one of a surface atom's bonds (the etchant: I; the atom's end groups: I; the atom's bonds to the solid: 3; the atom that the radical attacks: the reacting one; the kind of bond: one to the solid)", "what_changes": "the surface and its site, and where an atom has unlike bonds the one that breaks", "here": "Ge(110), with one H on each top Ge atom; site 1; (*Ge)(*GeH)₂GeI; bond to *GeH (a chain bond)"}, {"series": "A radical breaks one of a surface atom's bonds (the etchant: I; the surface: Ge(110), with one H on each top Ge atom; the site: 1; the atom's end groups at first: I; the atom that the radical attacks: the reacting one; the kind of bond: one to the solid; the earlier steps' gas: HI)", "what_changes": "the number of earlier steps on that atom, and where an atom has unlike bonds the one that breaks", "here": "0, (*Ge)(*GeH)₂GeI, bond to *GeH (a chain bond)"}, {"series": "A radical breaks one of a surface atom's bonds (the etchant: X; the surface: Ge(110), with one H on each top Ge atom; the site: 1; the bond: to *GeH (a chain bond); the atom's end groups: X; the atom's bonds to the solid: 3; the atom that the radical attacks: the reacting one)", "what_changes": "the halogen X", "here": "I"}], "method": "The structures were to be converged with r²SCAN+rVV10 on a slab, in the DFT code, after any search for them with a learned potential.", "no_result": "The search with the potential found no path. Nor did the potential find a product that holds together.", "run_times": ["r²SCAN+rVV10 relaxation, with the learned potential PET-MAD choosing the steps, 5 runs (84 to 85 atoms): 161 to 2,982 s each on 16 vCPUs (AMD EPYC, Intel Xeon).", "r²SCAN+rVV10 single point, with a search for lower electronic states, 5 runs (84 to 85 atoms): 190 to 260 s each on 16 vCPUs (AMD EPYC, AMD EPYC 9755).", "search for the step's paths with the learned potential PET-MAD and D3(BJ), 2 runs (85 atoms): 1,132 to 2,556 s each on 16 vCPUs (AMD EPYC, Intel Xeon).", "starts for a second search with the learned potential PET-MAD and D3(BJ), 2 runs (85 atoms): 175 to 228 s each on 8 vCPUs (AMD EPYC).", "searches for saddles and their ends with a learned potential, and not DFT, 2 runs (85 atoms): 36 to 254 s each on one shared H100.", "search for the lowest product with the learned potential PET-MAD and D3(BJ), 2 runs (85 atoms): 109 to 114 s each on 16 vCPUs (AMD EPYC, Intel Xeon).", "r²SCAN+rVV10 relaxation of a molecule in the DFT code, with the learned potential PET-MAD choosing the steps (1 atoms): 49 s on 8 vCPUs (AMD EPYC).", "r²SCAN+rVV10 single point of a molecule in the DFT code, with a search for lower electronic states (1 atoms): 74 s on 8 vCPUs (AMD EPYC).", "r²SCAN+rVV10 search for saddles and their ends in the DFT code, with the learned potential PET-MAD choosing the steps (85 atoms): 2,144 s on 16 vCPUs (AMD EPYC).", "rev-vdW-DF2 single point of a molecule in the DFT code, with a search for lower electronic states (1 atoms): 57 s on 8 vCPUs (AMD EPYC).", "RPBE single point of a molecule in the DFT code, with a search for lower electronic states (1 atoms): 26 s on 8 vCPUs (AMD EPYC).", "HSE06-D3(BJ) single point of a molecule in the DFT code, with a search for lower electronic states (1 atoms): 38 s on 8 vCPUs (AMD EPYC).", "rev-vdW-DF2 single point, with a search for lower electronic states, 2 runs (84 to 85 atoms): 94 to 300 s each on 16 vCPUs (AMD EPYC, Intel Xeon).", "RPBE single point, with a search for lower electronic states, 2 runs (84 to 85 atoms): 86 to 128 s each on 16 vCPUs (AMD EPYC, Intel Xeon).", "HSE06-D3(BJ) single point, with a search for lower electronic states, 2 runs (84 to 85 atoms): 25 to 34 s each on one H100.", "r²SCAN+rVV10 force constants by finite differences in the DFT code, 2 runs (84 to 85 atoms): 667 to 3,249 s each on 16 vCPUs (Intel Xeon).", "r²SCAN+rVV10 force constants by finite differences in the DFT code (1 atoms): 93 s on 8 vCPUs (AMD EPYC).", "search for open lines to the bond with the learned potential PET-MAD and D3(BJ) (85 atoms): 383 s on 16 vCPUs (Intel Xeon)."]}